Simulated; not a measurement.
{"material": "Fm-3m RbI(100) on I4/mmm Ca₄Bi₂O(001)", "family": "junctions of semiconductors and insulators", "design": {"substrate": "Ca4Bi2O", "film": "RbI", "fit": 1}, "method": "One abrupt interface between two stoichiometric slabs in vacuum, at 0 K, with the film strained to the substrate. Indices are on the axes of each space group's standard setting. Each crystal was relaxed beforehand in r²SCAN+rVV10 in VASP. The learned potential PET-MAD ranked its faces and endings, and with D3 chose the arrangement, and but for magnetic metals and some other magnets set the film's thinning and inner displacements and each slab's far face, which DFT holds as they are. r²SCAN+rVV10 in our DFT code (PAW, 480 eV, dipole correction) relaxed up to 6 Å on each side of the interface, and the same atoms of each slab alone, for up to three pairs of endings. The values are those of the pair with the highest work of separation less the cost of its two cuts, which is the potential's less what the bare slabs gain in DFT. Band edges are those of the unstrained bulk crystals in HSE06, plus any spin–orbit shift from r²SCAN in VASP, lined up by the atoms' potentials in each slab's middle, and followed to the interface along any field there.", "check_against_measurements": {"summary": "The valence offsets were compared with published measurements on 103 pairs, whatever face was measured, and the conduction offsets on 40, many of them derived from measured gaps. They were 0.91 and 0.93 eV off (root mean square). Half of the valence offsets were within 0.38 eV, but 19 missed by over 1 eV, and the worst by 3.9 eV. Sorted afterwards, those with a face that is said to be made neutral by a partly filled plane, or with a warning of a field, did no better than predicting no change, and those with a gap of over 6 eV were about 1.2 eV off. The work and the dipole are unchecked. About a fifth of the library was added after this comparison: most of its magnets, ordered alloys and semimetals, every crystal of over 24 atoms, and those with Pr, Nd or a noble gas.", "properties": {"valence offset": {"bar": "missed, with a mean error in a change of 0.92 eV, against a bar of 0.35 and 1.76 for predicting no change", "least_change_taken_as_resolved": "0.95 eV"}, "conduction offset": {"bar": "missed, with a mean error in a change of 0.70 eV, against a bar of 0.35 and 1.42 for predicting no change", "least_change_taken_as_resolved": "0.95 eV"}}}, "known_limit": "Our DFT code often warns that a k-mesh, which is shifted off Γ, lacks the crystal's symmetry. For 107 bulk crystals with that warning, the HSE06 gaps were within 0.1 eV of VASP's. Its effect on the slabs is untested.", "warnings": ["Nothing tests how far the two crystals would react in time, or whether this interface could be grown. Other faces, endings or oxygen contents can give very different values."], "substrate": {"formula": "Ca4Bi2O", "space_group": "I4/mmm", "lattice_lengths_A": [4.722, 4.722, 16.466], "face": "(001)", "cells_in_the_ending": 1, "outer_planes_before_relaxing": "Ca, Bi at 0.4 Å, Ca₂O at 2.7 Å", "on_the_relaxed_bare_face": "each element's outermost atom lies at a depth of 0.0 Å for Ca, 0.2 Å for Bi and 2.5 Å for O", "hse06_gap_eV": 0.92, "r2scan_rvv10_gap_without_spin_orbit_coupling_eV": 1.15, "spin_orbit_coupling_included": true, "bare_ionisation_energy_eV": 3.53, "bare_electron_affinity_eV": 2.6}, "film": {"formula": "RbI", "space_group": "Fm-3m", "lattice_lengths_A": [7.315, 7.315, 7.315], "face": "(100)", "cells_in_the_ending": 1, "outer_planes_before_relaxing": "RbI, RbI at 3.7 Å", "on_the_relaxed_bare_face": "each element's outermost atom lies at a depth of 0.0 Å for I and 0.1 Å for Rb", "note": "The lattice lengths are the unstrained crystal's, and the bare levels the strained film's.", "hse06_gap_eV": 4.61, "r2scan_rvv10_gap_without_spin_orbit_coupling_eV": 4.42, "spin_orbit_coupling_included": true, "bare_ionisation_energy_eV": 5.94, "bare_electron_affinity_eV": 1.33}, "fit": "4 cells of RbI(100) on 5 of Ca₄Bi₂O(001), with [01-1] along [2-10], in 111.5 Å² and 145 atoms; the film is strained by +2.1% and +2.1% in the plane and −0.1% along its normal", "values": {"valence_offset_eV": -3.03, "conduction_offset_eV": 0.66, "work_of_separation_J_per_m2": 0.25, "shortest_distance_across_A": 3.47, "interface_dipole_eV": -0.62, "alignment": "straddling (type I), with the lower conduction edge in Ca₄Bi₂O and the higher valence edge in Ca₄Bi₂O"}, "standard_errors": {}, "definitions": {"valence_offset_eV": "The film's valence edge less the substrate's.", "conduction_offset_eV": "The film's conduction edge less the substrate's.", "work_of_separation_J_per_m2": "The energy to part the interface into two relaxed slabs, with the film still strained.", "shortest_distance_across_A": "The shortest distance between an atom of the substrate and one of the film.", "interface_dipole_eV": "How far joining raises the film's levels against the substrate's, from where a common vacuum level puts them."}, "search": ["the learned potential PET-MAD, with D3's dispersion, relaxed 32 placings, and has a work of separation of 0.32 J/m² for this one", "Ca₄Bi₂O ends, before relaxing and in one cell of its face, in Ca, Bi at 0.4 Å, Ca₂O at 2.7 Å", "RbI ends, before relaxing and in one cell of its face, in RbI, RbI at 3.7 Å"], "other_endings": [], "bonding": "shortest distance across 3.47 Å (I–Ca, the film's atom first); contacts within 1.17 times their covalent radii and 0.7 Å of both atoms' shortest: I–Ca 3.6 per nm² at 3.47–3.66 Å, Rb–Ca 4.5 per nm² at 3.67–4.18 Å, Rb–Bi 2.7 per nm² at 3.70–4.21 Å", "structure": {"cell_A": [[4.722, 9.444, 0.0], [-9.444, 4.722, 0.0], [0.0, 0.0, 53.76]], "symbols": "Ca Bi Ca Ca O Bi Ca Ca Bi Ca Ca O Bi Ca Ca Bi Ca Ca O Bi Ca Ca Bi Ca Ca O Bi Ca Ca Bi Ca Ca O Bi Ca Ca Bi Ca Ca O Bi Ca Ca Bi Ca Ca O Bi Ca Ca Bi Ca Ca O Bi Ca Ca Bi Ca Ca O Bi Ca Ca Bi Ca Ca O Bi Ca Ca Bi Ca Ca O Bi Ca Ca Bi Ca Ca O Bi Ca Ca Bi Ca Ca O Bi Ca Ca Bi Ca Ca O Bi Ca Ca Bi Ca Ca O Bi Ca Rb I Rb I Rb I Rb I Rb I Rb I Rb I Rb I Rb I Rb I Rb I Rb I Rb I Rb I Rb I Rb I Rb I Rb I Rb I Rb I", "substrate_atoms": 105, "positions_from_the_learned_potential_A": [[-4.72, 4.72, 7.1], [-2.37, 7.08, 7.24], [-2.36, 4.72, 9.62], [-4.72, 7.08, 9.63], [-4.72, 4.72, 9.56], [-2.36, 7.08, 11.94], [-4.72, 4.72, 12.31], [-2.36, 7.08, 15.17], [-4.72, 4.72, 15.54], [-4.72, 7.08, 17.86], [-2.36, 4.72, 17.86], [-2.36, 7.08, 17.86], [-4.72, 4.72, 20.18], [-2.36, 7.08, 20.55], [-4.72, 4.72, 23.41], [-2.36, 7.08, 23.78], [-2.33, 4.74, 26.07], [-4.74, 7.12, 26.06], [-4.73, 4.72, 26.12], [-2.42, 7.11, 28.47], [0.13, 9.52, 28.75], [-4.72, 9.44, 7.1], [-2.37, 11.8, 7.24], [-2.36, 9.44, 9.62], [-4.72, 11.8, 9.63], [-4.72, 9.44, 9.56], [-2.36, 11.8, 11.94], [-4.72, 9.44, 12.31], [-2.36, 11.8, 15.17], [-4.72, 9.44, 15.54], [-4.72, 11.8, 17.86], [-2.36, 9.44, 17.86], [-2.36, 11.8, 17.86], [-4.72, 9.44, 20.18], [-2.36, 11.8, 20.55], [-4.72, 9.44, 23.41], [-2.36, 11.8, 23.78], [-2.36, 9.43, 26.14], [-4.72, 11.77, 26.12], [-4.74, 9.44, 26.13], [-2.3, 11.74, 28.44], [-4.75, 4.72, 28.43], [4.72, 9.44, 7.1], [-7.09, 7.08, 7.24], [-7.09, 4.72, 9.62], [-0.0, 2.36, 9.63], [4.72, 9.44, 9.56], [-7.08, 7.08, 11.94], [0.0, 0.0, 12.31], [-7.08, 7.08, 15.17], [0.0, 0.0, 15.54], [-0.0, 2.36, 17.86], [-7.08, 4.72, 17.86], [-7.08, 7.08, 17.86], [0.0, 0.0, 20.18], [-7.08, 7.08, 20.55], [0.0, 0.0, 23.41], [-7.08, 7.08, 23.78], [-7.12, 4.71, 26.06], [-0.0, 2.37, 26.14], [-4.72, 14.14, 26.17], [-7.13, 7.04, 28.45], [-4.81, 9.35, 28.78], [-0.0, 4.72, 7.1], [2.36, 7.08, 7.24], [2.36, 4.72, 9.62], [-0.0, 7.08, 9.63], [-0.0, 4.72, 9.56], [2.36, 7.08, 11.94], [-0.0, 4.72, 12.31], [2.36, 7.08, 15.17], [-0.0, 4.72, 15.54], [0.0, 7.08, 17.86], [2.36, 4.72, 17.86], [2.36, 7.08, 17.86], [-0.0, 4.72, 20.18], [2.36, 7.08, 20.55], [-0.0, 4.72, 23.41], [2.36, 7.08, 23.78], [2.34, 4.72, 26.11], [0.01, 7.1, 26.12], [0.0, 4.75, 26.12], [2.37, 7.08, 28.48], [-4.62, 14.06, 28.75], [-0.0, 9.44, 7.1], [-2.37, 2.36, 7.24], [2.36, 9.44, 9.62], [-0.0, 11.8, 9.63], [-0.0, 9.44, 9.56], [-2.36, 2.36, 11.94], [-0.0, 9.44, 12.31], [-2.36, 2.36, 15.17], [-0.0, 9.44, 15.54], [-4.72, 2.36, 17.86], [2.36, 9.44, 17.86], [-2.36, 2.36, 17.86], [-0.0, 9.44, 20.18], [-2.36, 2.36, 20.55], [-0.0, 9.44, 23.41], [-2.36, 2.36, 23.78], [2.4, 9.44, 26.12], [0.02, 11.77, 26.06], [0.03, 9.44, 26.17], [-2.32, 2.44, 28.46], [-0.07, 4.84, 28.79], [-4.5, 4.72, 46.63], [-0.96, 5.9, 46.66], [-0.95, 5.9, 43.0], [0.22, 2.35, 42.99], [-4.5, 4.71, 39.34], [-0.96, 5.89, 39.34], [-0.94, 5.92, 35.71], [-4.5, 4.74, 35.58], [-4.31, 4.7, 32.03], [-0.75, 5.72, 31.96], [-2.14, 9.44, 46.63], [1.4, 10.62, 46.66], [1.42, 10.62, 43.0], [2.58, 7.08, 42.99], [-2.14, 9.44, 39.34], [1.4, 10.62, 39.34], [1.38, 10.61, 35.71], [-2.16, 9.46, 35.64], [-2.24, 9.57, 32.05], [1.13, 10.4, 32.0], [0.23, 2.36, 46.63], [-5.68, 8.26, 46.66], [-5.67, 8.26, 43.0], [-4.5, 4.71, 42.99], [0.22, 2.35, 39.34], [-5.68, 8.26, 39.34], [-5.68, 8.29, 35.71], [0.2, 2.39, 35.64], [0.27, 2.39, 32.05], [-5.52, 8.45, 31.96], [2.59, 7.08, 46.63], [-3.32, 12.98, 46.66], [-3.31, 12.99, 43.0], [-2.14, 9.44, 42.99], [2.59, 7.07, 39.34], [-3.32, 12.98, 39.34], [-3.34, 13.02, 35.7], [2.58, 7.09, 35.73], [2.57, 7.1, 32.19], [-3.54, 13.23, 31.99]], "relaxed_positions_A": [[-4.72, 4.72, 7.1], [-2.37, 7.08, 7.24], [-2.36, 4.72, 9.62], [-4.72, 7.08, 9.63], [-4.72, 4.72, 9.56], [-2.36, 7.08, 11.94], [-4.72, 4.72, 12.31], [-2.36, 7.08, 15.17], [-4.72, 4.72, 15.54], [-4.72, 7.08, 17.86], [-2.36, 4.72, 17.86], [-2.36, 7.08, 17.86], [-4.72, 4.72, 20.18], [-2.36, 7.08, 20.55], [-4.72, 4.72, 23.41], [-2.36, 7.08, 23.78], [-2.33, 4.74, 26.08], [-4.74, 7.11, 26.07], [-4.73, 4.72, 26.13], [-2.41, 7.12, 28.46], [0.11, 9.51, 28.71], [-4.72, 9.44, 7.1], [-2.37, 11.8, 7.24], [-2.36, 9.44, 9.62], [-4.72, 11.8, 9.63], [-4.72, 9.44, 9.56], [-2.36, 11.8, 11.94], [-4.72, 9.44, 12.31], [-2.36, 11.8, 15.17], [-4.72, 9.44, 15.54], [-4.72, 11.8, 17.86], [-2.36, 9.44, 17.86], [-2.36, 11.8, 17.86], [-4.72, 9.44, 20.18], [-2.36, 11.8, 20.55], [-4.72, 9.44, 23.41], [-2.36, 11.8, 23.78], [-2.36, 9.44, 26.14], [-4.72, 11.77, 26.12], [-4.74, 9.44, 26.13], [-2.32, 11.75, 28.44], [-4.75, 4.72, 28.45], [4.72, 9.44, 7.1], [-7.09, 7.08, 7.24], [-7.09, 4.72, 9.62], [-0.0, 2.36, 9.63], [4.72, 9.44, 9.56], [-7.08, 7.08, 11.94], [0.0, 0.0, 12.31], [-7.08, 7.08, 15.17], [0.0, 0.0, 15.54], [0.0, 2.36, 17.86], [-7.08, 4.72, 17.86], [-7.08, 7.08, 17.86], [0.0, 0.0, 20.18], [-7.08, 7.08, 20.55], [0.0, 0.0, 23.41], [-7.08, 7.08, 23.78], [-7.11, 4.71, 26.07], [-0.0, 2.37, 26.14], [-4.72, 14.14, 26.17], [-7.13, 7.05, 28.45], [-4.8, 9.36, 28.76], [-0.0, 4.72, 7.1], [2.36, 7.08, 7.24], [2.36, 4.72, 9.62], [-0.0, 7.08, 9.63], [-0.0, 4.72, 9.56], [2.36, 7.08, 11.94], [0.0, 4.72, 12.31], [2.36, 7.08, 15.17], [0.0, 4.72, 15.54], [0.0, 7.08, 17.86], [2.36, 4.72, 17.86], [2.36, 7.08, 17.86], [0.0, 4.72, 20.18], [2.36, 7.08, 20.55], [0.0, 4.72, 23.41], [2.36, 7.08, 23.78], [2.34, 4.72, 26.12], [0.0, 7.1, 26.12], [-0.0, 4.75, 26.13], [2.37, 7.08, 28.47], [-4.64, 14.08, 28.72], [-0.0, 9.44, 7.1], [-2.37, 2.36, 7.24], [2.36, 9.44, 9.62], [-0.0, 11.8, 9.63], [-0.0, 9.44, 9.56], [-2.36, 2.36, 11.94], [0.0, 9.44, 12.31], [-2.36, 2.36, 15.17], [0.0, 9.44, 15.54], [-4.72, 2.36, 17.86], [2.36, 9.44, 17.86], [-2.36, 2.36, 17.86], [0.0, 9.44, 20.18], [-2.36, 2.36, 20.55], [0.0, 9.44, 23.41], [-2.36, 2.36, 23.78], [2.39, 9.44, 26.12], [0.02, 11.78, 26.07], [0.03, 9.45, 26.17], [-2.32, 2.42, 28.46], [-0.07, 4.83, 28.76], [-4.5, 4.73, 46.63], [-0.96, 5.91, 46.66], [-0.95, 5.92, 43.0], [0.21, 2.37, 42.99], [-4.51, 4.73, 39.34], [-0.96, 5.91, 39.34], [-0.94, 5.92, 35.68], [-4.5, 4.74, 35.66], [-4.35, 4.69, 32.09], [-0.77, 5.72, 32.03], [-2.14, 9.45, 46.63], [1.4, 10.63, 46.66], [1.41, 10.64, 43.0], [2.57, 7.09, 42.99], [-2.14, 9.45, 39.34], [1.4, 10.63, 39.34], [1.39, 10.61, 35.68], [-2.16, 9.46, 35.7], [-2.23, 9.57, 32.04], [1.15, 10.42, 32.08], [0.22, 2.37, 46.63], [-5.69, 8.27, 46.66], [-5.67, 8.28, 43.0], [-4.51, 4.73, 42.99], [0.22, 2.37, 39.34], [-5.69, 8.27, 39.34], [-5.69, 8.29, 35.68], [0.21, 2.39, 35.7], [0.28, 2.38, 32.04], [-5.53, 8.44, 32.03], [2.58, 7.09, 46.63], [-3.33, 12.99, 46.66], [-3.31, 13.0, 43.0], [-2.15, 9.45, 42.99], [2.58, 7.09, 39.34], [-3.32, 12.99, 39.34], [-3.35, 13.01, 35.69], [2.58, 7.09, 35.77], [2.56, 7.1, 32.17], [-3.52, 13.2, 32.08]], "largest_force_eV_per_A": 0.06}, "run_times": ["structure search with the learned potential PET-MAD and D3 (145 atoms): 203 s on 16 vCPUs (Intel Xeon).", "r²SCAN+rVV10 potentials and edges of a bulk crystal in our DFT code, 2 runs (2 to 7 atoms): 3 to 9 s each on 16 vCPUs (AMD EPYC, Intel Xeon).", "HSE06 band edges of a bulk crystal in our DFT code, 2 runs (2 to 7 atoms): 5 to 7 s each on 16 vCPUs (AMD EPYC).", "r²SCAN+rVV10 relaxation of a slab in our DFT code, 3 runs (40 to 145 atoms): 42 to 383 s each on 16 vCPUs (Intel Xeon).", "r²SCAN+rVV10 single point of a slab in our DFT code, 3 runs (40 to 145 atoms): 20 to 308 s each on 16 vCPUs (Intel Xeon)."]}